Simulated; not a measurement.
{"property": "how strain changes a point defect's energies", "host": "silicon", "formula": "Si", "defect": "Ga on a site of Si paired with an interstitial H", "symbol": "Ga_Si–H_i", "method": "Plane-wave PAW DFT, in a supercell of 256 sites with one k-point away from Γ, Gaussian smearing of 0.01 eV and no symmetry, at 0 K and without vibrations, dispersion or spin–orbit coupling. Each charge starts from its own lowest site, structure and spin, which a search of many sites, rebonded shapes and random moves had found in r²SCAN and HSE06, without strain and with an older build. HSE06 relaxed the atoms to 0.005 eV/Å without strain, and to 0.01 at each strain of the series. DD-r²SCAN and r²SCAN each moved the atoms again, without strain. Each method has its own lattice and elastic constants, and its cutoff's middle is 510 eV in HSE06, 570 eV in DD-r²SCAN and 570 eV in r²SCAN. DD-r²SCAN is a dielectric-dependent global hybrid on r²SCAN, whose 8.5% of exact exchange is the inverse of r²SCAN's optical permittivity. G₀W₀ gives only the slope of the host's gap, on r²SCAN's orbitals and lattice and among 6×6×6 k-points, and warned that its gap or screening isn't converged. Each relaxed cell was searched for lower electronic states. A strained one starts from the unstrained structure and magnetic order, so another form may come lower under strain. Dipoles come from the stress less the perfect supercell's, averaged over the defect's own symmetry.", "known_error": "Against measurements, and as a share of their mean size, HSE06 missed the volumes of 12 dopants in Si, Ge, GaAs and diamond by 20% on average, the pressure shifts of 16 levels in Si, Ge, GaAs and InP by 19%, and the traceless dipoles of 6 defects in Si and diamond by 26%, with every clear sign right. Most of those levels' shifts are largely the band's own. No other host was checked, and so no oxide or nitride.", "definitions": "Strain and stress are positive in tension. The conventional cell's a lies along x and its b in the plane of x and y, and tensors are listed as xx, yy, zz, yz, xz and xy. The elastic dipole is minus the formation energy's slope in the strain, with the atoms' chemical potentials fixed. The relaxation volume is that energy's slope in the pressure, where 1 Å³ is 6.24 meV/GPa. It's the crystal's change of volume at a fixed number of sites. An atom's listed neighbours are only its nearest, and may leave out bonds that are over about a tenth longer. Under biaxial strain the crystal is a film on the named plane with a free face, and under uniaxial stress a bar along the named direction with free sides, both by linear elasticity. Slopes are for the printed orientation under each equivalent plane or direction. The series takes at each sign the one that lowers the energy most, as if the defect could turn.", "notes": [], "host_crystal": {"space_group": "Fd-3m", "a_b_c_Å": {"HSE06": [5.439, 5.439, 5.439], "DD-r²SCAN": [5.438, 5.438, 5.438], "r²SCAN": [5.444, 5.444, 5.444]}, "volume_per_atom_Å3": {"HSE06": 20.11, "DD-r²SCAN": 20.1, "r²SCAN": 20.17}, "bulk_modulus_GPa": {"HSE06": 98, "DD-r²SCAN": 99, "r²SCAN": 97}, "elastic_constants_in_HSE06_GPa": {"C11": 169, "C12": 63, "C44": 81}, "band_gap_eV": {"HSE06": 1.14, "DD-r²SCAN": 1.13, "r²SCAN": 0.77}, "gap_under_pressure_meV_per_GPa": {"HSE06": -17.8, "DD-r²SCAN": -17.0, "r²SCAN": -17.7, "G₀W₀": -15.4}}, "states": [{"charge": 0, "net_spin_μB": 0, "structure_in_HSE06": {"point_group_within_0.04_Å": "m", "in_words": "One H lies between the sites, with 1 Si at 1.50 Å and 1 Ga at 1.73 Å. One Ga has 1 H at 1.73 Å and 3 Si at 2.35 to 2.37 Å, and lies 0.48 Å from a site of Si, which in the perfect crystal has 4 neighbours at a mean 2.35 Å. The host's other largest moves are Si by 0.35 Å.", "nearest_atoms_Å": ["Ga -0.43 0.61 0.43", "H 0.43 -0.61 -0.43", "Si 1.39 -1.25 -1.39", "Si 1.27 1.76 1.60", "Si -1.59 1.76 -1.26", "Si -1.60 -1.08 1.60"]}, "Bader_charges_and_volumes_in_HSE06": "H -0.68 e and 8.3 Å³; Ga +0.36 e and 18.2 Å³", "elastic_dipole_eV": {"HSE06": [7.0, 7.5, 7.0, 1.1, -0.5, -1.1], "DD-r²SCAN": [6.9, 7.3, 6.9, 1.1, -0.7, -1.1], "r²SCAN": [6.8, 7.1, 6.8, 1.1, -0.8, -1.1]}, "relaxation_volume_Å3": {"HSE06": 11.7, "DD-r²SCAN": 11.3, "r²SCAN": 11.4}, "slopes_of_the_formation_energy": {"meV_per_%_of_biaxial_strain": {"(0 0 1), (1 0 0)": {"HSE06": -93, "DD-r²SCAN": -91, "r²SCAN": -89}, "(0 1 0)": {"HSE06": -84, "DD-r²SCAN": -84, "r²SCAN": -83}}, "meV_per_%_of_strain_under_uniaxial_stress": {"[1 1 0], [0 1 -1]": {"HSE06": -32, "DD-r²SCAN": -31, "r²SCAN": -30}, "[1 -1 0], [0 1 1]": {"HSE06": -55, "DD-r²SCAN": -55, "r²SCAN": -54}, "[1 0 -1]": {"HSE06": -45, "DD-r²SCAN": -47, "r²SCAN": -47}, "[1 0 1]": {"HSE06": -34, "DD-r²SCAN": -32, "r²SCAN": -31}}}}], "agreement_of_the_methods": "Each of the defect's volumes and slopes has 3 methods. Of the 7 that aren't close to zero, they agree on every sign, and their range is a median 4% of the largest size.", "series_in_HSE06": {"hydrostatic_pressure": {"volume_change_%": [-1.5, 0.0, 1.5], "pressure_GPa": [1.52, 0.0, -1.42], "band_gap_eV": [1.109, 1.136, 1.162], "charge_0": {"change_in_formation_energy_meV": [107, 0, -108], "mean_distance_from_H_to_its_1_nearest_Si_Å": [1.506, 1.502, 1.499], "mean_distance_from_Ga_to_its_1_nearest_H_Å": [1.721, 1.728, 1.735]}}, "biaxial_strain_on_(0 0 1)_unless_another_is_named": {"strain_%": [-2.0, -1.0, 0.0, 1.0, 2.0], "stress_GPa": [-3.92, -1.9, 0.0, 1.8, 3.49], "volume_change_per_unit_strain": 1.26, "band_gap_eV": [0.89, 1.015, 1.136, 0.965, 0.8], "charge_0": {"plane": ["(0 1 0)", "(0 1 0)", null, "(0 0 1)", "(0 0 1)"], "change_in_formation_energy_meV": [154, 80, 0, -98, -197], "mean_distance_from_H_to_its_1_nearest_Si_Å": [1.508, 1.507, 1.502, 1.504, 1.507], "mean_distance_from_Ga_to_its_1_nearest_H_Å": [1.727, 1.727, 1.728, 1.74, 1.756]}}, "uniaxial_stress_along_[1 1 0]_unless_another_is_named": {"strain_%": [-1.0, 0.0, 1.0], "stress_GPa": [-1.76, 0.0, 1.7], "volume_change_per_unit_strain": 0.59, "band_gap_eV": [1.027, 1.136, 1.048], "charge_0": {"direction": ["[1 1 0]", null, "[1 -1 0]"], "change_in_formation_energy_meV": [32, 0, -59], "mean_distance_from_H_to_its_1_nearest_Si_Å": [1.503, 1.502, 1.504], "mean_distance_from_Ga_to_its_1_nearest_H_Å": [1.728, 1.728, 1.74]}}}, "run_times": ["HSE06 relaxation and search for lower states of the perfect supercell, in the DFT code (256 atoms): 48 s on one H200.", "HSE06 relaxation and search for lower states, in the DFT code (257 atoms): 49 s on one H200.", "HSE06 relaxations and searches for lower states under strain of the perfect supercell, in the DFT code, 5 runs (256 atoms): 83 to 147 s each on one H200.", "HSE06 relaxations and searches for lower states under strain, in the DFT code (257 atoms): 344 s on one H200.", "DD-r²SCAN relaxation and search for lower states of the perfect supercell, in the DFT code (256 atoms): 62 s on one H200.", "DD-r²SCAN relaxation and search for lower states, in the DFT code (257 atoms): 63 s on one H200.", "r²SCAN relaxation and search for lower states of the perfect supercell, in the DFT code (256 atoms): 229 s on 16 vCPUs (AMD EPYC).", "r²SCAN relaxation and search for lower states, in the DFT code (257 atoms): 361 s on 16 vCPUs (AMD EPYC)."]}